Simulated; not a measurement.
{"material": "I4/mmm Ca₄Bi₂O(001) on P6₃/mmc BaAgSb(10-10)", "family": "junctions of semiconductors and insulators", "design": {"substrate": "BaAgSb", "film": "Ca4Bi2O", "fit": 1}, "method": "One abrupt interface between two stoichiometric slabs in vacuum, at 0 K, with the film strained to the substrate. Each crystal was relaxed beforehand in r²SCAN+rVV10 in VASP. The learned potential PET-MAD ranked its faces and endings, and with D3 chose the arrangement, and but for a ferromagnet set the film's thinning and inner displacements and each slab's far face, which DFT holds as they are. r²SCAN+rVV10 in our DFT code (PAW, 480 eV, dipole correction) relaxed up to 6 Å on each side of the interface, and the same atoms of each slab alone, for up to three pairs of endings. The values are those of the pair with the highest work of separation less what its two cuts cost in the potential. Band edges are those of the unstrained bulk crystals in HSE06, plus any spin–orbit shift from r²SCAN in VASP, lined up by the atoms' potentials in each slab's middle, and followed to the interface along any field there.", "check_against_measurements": {"summary": "The valence offsets were compared with published measurements on 103 pairs, whatever face was measured, and the conduction offsets on 40, many of them derived from measured gaps. They were 0.91 and 0.93 eV off (root mean square). Half of the valence offsets were within 0.38 eV, but 19 missed by over 1 eV, and the worst by 3.9 eV. Sorted afterwards, those with a face that is said to be made neutral by a partly filled plane, or with a warning of a field, did no better than predicting no change, and those with a gap of over 6 eV were about 1.2 eV off. The work and the dipole are unchecked. About a fifth of the library was added after this comparison: most of its magnets, ordered alloys and semimetals, every crystal of over 24 atoms, and those with Pr, Nd or a noble gas.", "properties": {"valence offset": {"bar": "missed, with a mean error in a change of 0.92 eV, against a bar of 0.35 and 1.76 for predicting no change", "least_change_taken_as_resolved": "0.95 eV"}, "conduction offset": {"bar": "missed, with a mean error in a change of 0.70 eV, against a bar of 0.35 and 1.42 for predicting no change", "least_change_taken_as_resolved": "0.95 eV"}}}, "known_limit": "Our DFT code often warns that a k-mesh, which is shifted off Γ, lacks the crystal's symmetry. For 107 bulk crystals with that warning, the HSE06 gaps were within 0.1 eV of VASP's. Its effect on the slabs is untested.", "warnings": ["Nothing tests whether the two crystals would react, or whether this interface could be grown. Other faces, endings or oxygen contents can give very different values."], "caution": "Some of these results are doubtful; see the notes after them.", "substrate": {"formula": "BaAgSb", "space_group": "P6_3/mmc", "lattice_lengths_A": [4.844, 4.844, 9.208], "face": "(10-10)", "cells_in_the_ending": 1, "outer_planes_before_relaxing": "Ag, Sb at 1.4 Å, Ba₂ at 2.8 Å", "hse06_gap_eV": 0.35, "spin_orbit_coupling_included": true, "bare_ionisation_energy_eV": 3.44, "bare_electron_affinity_eV": 3.09}, "film": {"formula": "Ca4Bi2O", "space_group": "I4/mmm", "lattice_lengths_A": [4.722, 4.722, 16.466], "face": "(001)", "cells_in_the_ending": 1, "outer_planes_before_relaxing": "Ca, Bi at 0.4 Å, Ca₂O at 2.7 Å", "hse06_gap_eV": 0.92, "spin_orbit_coupling_included": true, "bare_ionisation_energy_eV": 3.55, "bare_electron_affinity_eV": 2.63}, "fit": "2 cells of Ca₄Bi₂O(001) on 1 of BaAgSb(10-10), with [010] along [1-210], in 44.6 Å² and 78 atoms; the film is strained by +2.6% and −2.5% in the plane and +0.3% along its normal", "values": {"valence_offset_eV": -0.89, "conduction_offset_eV": -0.32, "work_of_separation_J_per_m2": 0.76, "shortest_distance_across_A": 3.0, "interface_dipole_eV": -0.78, "alignment": "staggered (type II), with the lower conduction edge in Ca₄Bi₂O and the higher valence edge in BaAgSb"}, "standard_errors": {"valence_offset_eV": 0.2, "conduction_offset_eV": 0.2}, "definitions": {"valence_offset_eV": "The film's valence edge less the substrate's.", "conduction_offset_eV": "The film's conduction edge less the substrate's.", "work_of_separation_J_per_m2": "The energy to part the interface into two relaxed slabs, with the film still strained.", "shortest_distance_across_A": "The shortest distance between an atom of the substrate and one of the film.", "interface_dipole_eV": "How far joining raises the film's levels against the substrate's, from where a common vacuum level puts them.", "standard_errors": "Rough allowances for tied endings, a field in a slab or charge in r²SCAN's bands. They aren't statistical, and leave out the method's own error."}, "search": ["the learned potential PET-MAD, with D3's dispersion, relaxed 32 placings, and has a work of separation of 0.83 J/m² for this one", "BaAgSb ends, before relaxing and in one cell of its face, in Ag, Sb at 1.4 Å, Ba₂ at 2.8 Å", "Ca₄Bi₂O ends, before relaxing and in one cell of its face, in Ca, Bi at 0.4 Å, Ca₂O at 2.7 Å"], "other_endings": [], "bonding": "shortest distance across 3.00 Å (Ca–Ag, the film's atom first); contacts within 1.17 times their covalent radii and 0.7 Å of both atoms' shortest: Ca–Ag 4.5 per nm² at 3.00 Å, Bi–Ag 4.5 per nm² at 3.04–3.06 Å, Ca–Sb 2.2 per nm² at 3.09 Å", "structure": {"cell_A": [[4.844, 0.0, 0.0], [0.0, 9.208, 0.0], [0.0, 0.0, 64.0]], "symbols": "Ag Sb Ba Ba Ag Sb Ag Sb Ba Ba Ag Sb Ag Sb Ba Ba Ag Sb Ag Sb Ba Ba Ag Sb Ag Sb Ba Ba Ag Sb Ag Sb Ba Ba Sb Ag Ca Bi Ca Ca O Bi Ca Ca Bi Ca Ca O Bi Ca Ca Bi Ca Ca O Bi Ca Ca Bi Ca Ca O Bi Ca Ca Bi Ca Ca O Bi Ca Ca Bi Ca Ca O Bi Ca", "substrate_atoms": 36, "positions_from_the_learned_potential_A": [[2.42, 6.9, 7.4], [0.0, 6.9, 8.46], [2.43, 9.2, 9.95], [2.42, 4.61, 9.95], [0.0, 6.91, 11.26], [0.0, 2.3, 11.2], [2.43, 2.3, 12.68], [2.42, 6.91, 12.66], [0.0, 0.0, 14.07], [0.0, 4.6, 14.07], [2.42, 6.91, 15.47], [2.42, 2.3, 15.47], [0.0, 2.3, 16.87], [0.0, 6.91, 16.87], [2.42, 0.0, 18.26], [2.42, 4.6, 18.26], [4.84, 6.91, 19.66], [4.84, 2.3, 19.66], [2.42, 2.3, 21.06], [2.42, 6.91, 21.06], [0.0, 0.0, 22.46], [0.0, 4.6, 22.46], [2.42, 6.91, 23.86], [2.42, 2.3, 23.86], [0.0, 2.3, 25.26], [0.0, 6.91, 25.26], [2.42, 0.0, 26.65], [2.42, 4.6, 26.65], [0.0, 6.89, 28.08], [0.0, 2.3, 28.01], [2.42, 2.32, 29.3], [2.42, 6.9, 29.58], [4.84, 9.19, 30.84], [4.84, 4.62, 30.87], [2.42, 2.27, 31.98], [4.84, 2.31, 33.33], [2.42, 2.34, 56.6], [4.84, 0.04, 56.46], [4.84, 2.34, 54.08], [2.42, 0.04, 54.06], [2.42, 2.34, 54.14], [4.84, 0.04, 51.75], [2.42, 2.34, 51.38], [4.84, 0.04, 48.51], [2.42, 2.34, 48.14], [2.42, 0.04, 45.82], [4.84, 2.34, 45.82], [4.84, 0.04, 45.82], [2.42, 2.34, 43.49], [4.84, 0.04, 43.12], [2.42, 2.34, 40.26], [4.84, 0.04, 39.88], [4.84, 2.34, 37.57], [2.42, 0.03, 37.6], [2.42, 2.34, 37.56], [4.84, 9.19, 35.21], [2.42, 6.95, 34.98], [2.42, 6.94, 56.6], [4.84, 4.64, 56.46], [4.84, 6.94, 54.08], [2.42, 4.64, 54.06], [2.42, 6.94, 54.14], [4.84, 4.64, 51.75], [2.42, 6.94, 51.38], [4.84, 4.64, 48.51], [2.42, 6.94, 48.14], [2.42, 4.64, 45.82], [4.84, 6.94, 45.82], [4.84, 4.64, 45.82], [2.42, 6.94, 43.49], [4.84, 4.64, 43.12], [2.42, 6.94, 40.26], [4.84, 4.64, 39.88], [4.84, 6.94, 37.58], [2.42, 4.65, 37.6], [2.42, 6.94, 37.49], [4.84, 4.69, 35.18], [2.42, 2.34, 35.08]], "relaxed_positions_A": [[2.42, 6.9, 7.4], [0.0, 6.9, 8.46], [2.43, 9.2, 9.95], [2.42, 4.61, 9.95], [0.0, 6.91, 11.26], [0.0, 2.3, 11.2], [2.43, 2.3, 12.68], [2.42, 6.91, 12.66], [0.0, 0.0, 14.07], [0.0, 4.6, 14.07], [2.42, 6.91, 15.47], [2.42, 2.3, 15.47], [0.0, 2.3, 16.87], [0.0, 6.91, 16.87], [2.42, 0.0, 18.26], [2.42, 4.6, 18.26], [4.84, 6.91, 19.66], [4.84, 2.3, 19.66], [2.42, 2.3, 21.06], [2.42, 6.91, 21.06], [0.0, 0.0, 22.46], [0.0, 4.6, 22.46], [2.42, 6.91, 23.86], [2.42, 2.3, 23.86], [0.0, 2.3, 25.26], [0.0, 6.91, 25.26], [2.42, 0.0, 26.65], [2.42, 4.6, 26.65], [-0.0, 6.9, 28.07], [-0.0, 2.3, 28.02], [2.42, 2.31, 29.31], [2.42, 6.9, 29.55], [4.84, 9.2, 30.83], [4.84, 4.62, 30.84], [2.42, 2.29, 32.0], [4.84, 2.31, 33.32], [2.42, 2.33, 56.67], [4.84, 0.03, 56.52], [4.84, 2.33, 54.15], [2.42, 0.03, 54.13], [2.42, 2.33, 54.2], [4.84, 0.03, 51.82], [2.42, 2.33, 51.44], [4.84, 0.03, 48.58], [2.42, 2.33, 48.21], [2.42, 0.03, 45.88], [4.84, 2.33, 45.88], [4.84, 0.03, 45.88], [2.42, 2.33, 43.56], [4.84, 0.03, 43.19], [2.42, 2.33, 40.32], [4.84, 0.03, 39.95], [4.84, 2.33, 37.61], [2.42, 0.02, 37.64], [2.42, 2.33, 37.61], [4.84, 9.18, 35.26], [2.42, 6.94, 35.02], [2.42, 6.94, 56.67], [4.84, 4.63, 56.52], [4.84, 6.93, 54.15], [2.42, 4.63, 54.13], [2.42, 6.93, 54.2], [4.84, 4.63, 51.82], [2.42, 6.94, 51.44], [4.84, 4.63, 48.58], [2.42, 6.94, 48.21], [2.42, 4.63, 45.88], [4.84, 6.94, 45.88], [4.84, 4.63, 45.88], [2.42, 6.94, 43.56], [4.84, 4.63, 43.19], [2.42, 6.94, 40.32], [4.84, 4.63, 39.95], [4.84, 6.93, 37.63], [2.42, 4.64, 37.63], [2.42, 6.94, 37.59], [4.84, 4.68, 35.25], [2.42, 2.33, 35.09]], "largest_force_eV_per_A": 0.023}, "notes_on_the_results": {"warnings": ["In r²SCAN's narrower gaps the two crystals' bands overlap, so charge that passes between them may make the offsets too small."]}, "run_times": ["structure search with the learned potential PET-MAD and D3 (78 atoms): 124 s on 16 vCPUs (AMD EPYC).", "r²SCAN+rVV10 potentials and edges of a bulk crystal in our DFT code, 2 runs (6 to 7 atoms): 6 to 9 s each on 16 vCPUs (AMD EPYC, Intel Xeon).", "HSE06 band edges of a bulk crystal in our DFT code, 2 runs (6 to 7 atoms): 7 to 11 s each on 16 vCPUs (AMD EPYC).", "r²SCAN+rVV10 relaxation of a slab in our DFT code, 3 runs (36 to 78 atoms): 47 to 171 s each on 16 vCPUs (AMD EPYC, Intel Xeon).", "r²SCAN+rVV10 single point of a slab in our DFT code, 3 runs (36 to 78 atoms): 26 to 107 s each on 16 vCPUs (AMD EPYC)."]}